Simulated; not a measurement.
{"formula": "CaAuIn4", "space_group": "Cmcm", "property": "Bader charges", "method": {"name": "r²SCAN, with Bader's analysis of the density", "program": "our DFT code", "known_error": "In our tests on over 100 crystals, our DFT code's and VASP's mean charges of an element differed by 0.01 e in the median, and by about 0.3 e at most, in perchlorates, where our DFT code's match a calculation with all the electrons."}, "notes": ["Sites are numbered by element in the order of the structure's list, and are given only where an element's atoms differ by 0.05 e or more.", "A Bader charge is not an oxidation state: in a salt it's usually smaller, and in an alloy it also counts how the atoms share the space.", "Our own script averages the atoms' charges, and gives any maximum of the density on a bond between two like atoms of a non-metal or metalloid to those atoms.", "Electrons between the atoms, as in an electride, count as an atom's unless the density has a maximum there.", "The values leave out spin–orbit coupling."], "values": {"mean_charges_e": {"Ca": 1.39, "Au": -1.29, "In": -0.02}, "charges_of_unlike_sites_e": {"In1": -0.27, "In2": -0.11, "In3": 0.14}, "mean_basin_volumes_Å3": {"Ca": 15.5, "Au": 27.0, "In": 26.2}}, "structure": {"cell": {"a": 4.537, "b": 16.794, "c": 7.732}, "sites": [["Ca", "4c", 0, 0.371, 0.25], ["Au", "4c", 0, 0.7275, 0.25], ["In", "4a", 0, 0, 0], ["In", "4c", 0, 0.5601, 0.25], ["In", "8f", 0, 0.1785, 0.0493]], "relaxed_in": "r²SCAN", "starting_structure": "a guess, made by putting other elements into a known structure and scaling its cell"}, "ground_state": {"method": "r²SCAN", "program": "our DFT code", "energy_above_hull_meV_per_atom": 19, "magnetic_order": "none"}, "run_times": {"this_property": ["Our DFT code, r²SCAN single point with Bader charges (12 atoms, 360 k-points): 14 s on 16 vCPUs (AMD EPYC)."]}}